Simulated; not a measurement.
{"material": "R-3m Bi₄Se₃(0001) on Pnma YScO₃(110)", "family": "metals on semiconductors and insulators", "design": {"substrate": "YScO3", "film": "Bi4Se3", "fit": 1}, "method": "One abrupt interface between two stoichiometric slabs in vacuum, at 0 K, with the film strained to the substrate. Indices are on the axes of each space group's standard setting. Each crystal was relaxed beforehand in r²SCAN+rVV10 in VASP. The learned potential PET-MAD ranked its faces and endings, and with D3 chose the arrangement, and but for magnetic metals and some other magnets set the film's thinning and inner displacements and each slab's far face, which DFT holds as they are. r²SCAN+rVV10 in our DFT code (PAW, 480 eV, dipole correction) relaxed up to 6 Å on each side of the interface, and the same atoms of each slab alone, for up to three pairs of endings. The values are those of the pair with the highest work of separation less the cost of its two cuts, which is the potential's less what the bare slabs gain in DFT. Band edges are those of the unstrained bulk crystals in HSE06, plus any spin–orbit shift from r²SCAN in VASP, lined up by the atoms' potentials in each slab's middle, and followed to the interface along any field there.", "check_against_measurements": {"summary": "The barriers were compared with published measurements on 249 pairs, whatever face was measured and with a pair's two barriers related by its measured gap, and were 0.45 eV off for electrons and 0.53 for holes (root mean square), with the largest misses on wide gaps. Their differences between two substrates under one metal beat predicting none, though for electrons only narrowly without the gaps of over 5 eV, but those between two metals on one substrate didn't: they were 0.44 eV off against 0.38, though 70% of those measured at 0.2 eV or more had the right sign. The works were compared with those of 62 pairs, mostly from liquid drops on ceramics or glass and then raised by 28% (the median by which the solid metals' calculated surface energies exceed their liquids' measured surface tensions), and were 0.76 J/m² too high on average, most of all on nitrides, SiC and diamond, and their differences were worse than predicting none (1.04 against 0.54 J/m²). The dipole is unchecked. Where two metals' barriers were calculated to differ by 0.65 eV or more, the measured difference was typically a third of that, so a ranking of metals is the calculation's, and may not hold in real contacts. The 25 electron barriers that were calculated at 0.6 eV or less, with 1.5 eV or more for holes, were 0.5 eV too low on average. About a fifth of the library was added after this comparison: most of its magnets, ordered alloys and semimetals, every crystal of over 24 atoms, and those with Pr, Nd or a noble gas. Eleven electron barriers with those metals, seven of them Cr's, were then 0.77 eV off, or 0.43 without Cr on BN, which was 2.2 eV too low. Three more were stopped unfinished.", "properties": {"electron barrier": {"bar": "missed, with an error in a change of substrate of 0.63 eV, against a bar of 0.40 and 1.31 for predicting no change", "least_change_taken_as_resolved": "0.65 eV"}, "hole barrier": {"bar": "missed, with an error in a change of substrate of 0.80 eV, against a bar of 0.40 and 1.71 for predicting no change", "least_change_taken_as_resolved": "0.8 eV"}}, "failed": {"a barrier's change between two metals on one substrate": "an error of 0.44 eV, against a bar of 0.40 and 0.38 for predicting no change", "work of separation": "an error in a change of 1.04 J/m², against a bar of 0.45 and 0.54 for predicting no change"}}, "known_limit": "Against measurements of liquid metals on crystals with a gap, this method's works of separation did worse than predicting no change. They are those of ideal, clean faces, and can be many times the measured ones, above all on diamond, SiC and nitrides.", "warnings": ["Nothing tests how far the two crystals would react in time, or whether this interface could be grown. Other faces, endings or oxygen contents can give very different values."], "caution": "Some of these results are doubtful; see the notes after them.", "substrate": {"formula": "YScO3", "space_group": "Pnma", "lattice_lengths_A": [5.715, 7.888, 5.417], "face": "(110)", "cells_in_the_ending": 1, "outer_planes_before_relaxing": "Y, O₂ at 0.5 Å, O at 0.9 Å, Sc₂ at 1.5 Å (the cut goes through a plane of YO₃, and leaves it partly filled, with O₂)", "on_the_relaxed_bare_face": "each element's outermost atom lies at a depth of 0.0 Å for Y, 0.1 Å for O and 1.2 Å for Sc", "hse06_gap_eV": 6.3, "r2scan_rvv10_gap_without_spin_orbit_coupling_eV": 5.03, "spin_orbit_coupling_included": true, "bare_ionisation_energy_eV": 5.86, "bare_electron_affinity_eV": -0.44}, "film": {"formula": "Bi4Se3", "space_group": "R-3m", "lattice_lengths_A": [4.275, 4.275, 40.73], "face": "(0001)", "cells_in_the_ending": 1, "outer_planes_before_relaxing": "Bi, Bi at 1.7 Å", "on_the_relaxed_bare_face": "each element's outermost atom lies at a depth of 0.0 Å for Bi and 4.5 Å for Se", "note": "The lattice lengths are the unstrained crystal's, and the bare levels the strained film's.", "bare_work_function_eV": 4.21}, "fit": "7 cells of Bi₄Se₃(0001) on 2 of YScO₃(110), with [5-4-10] along [001], in 105.5 Å² and 209 atoms; the film is strained by −0.5% and −4.2% in the plane and +4.3% along its normal", "values": {"electron_barrier_eV": 4.01, "hole_barrier_eV": 2.29, "work_of_separation_J_per_m2": 0.41, "shortest_distance_across_A": 2.64, "interface_dipole_eV": 0.64}, "standard_errors": {}, "definitions": {"electron_barrier_eV": "The substrate's conduction edge less the Fermi level.", "hole_barrier_eV": "The Fermi level less the substrate's valence edge.", "work_of_separation_J_per_m2": "The energy to part the interface into two relaxed slabs, with the film still strained.", "shortest_distance_across_A": "The shortest distance between an atom of the substrate and one of the film.", "interface_dipole_eV": "How far joining raises the film's levels against the substrate's, from where a common vacuum level puts them."}, "search": ["the learned potential PET-MAD, with D3's dispersion, relaxed 128 placings of 4 pairs of endings, and has a work of separation of 0.49 J/m² for this one", "YScO₃ ends, before relaxing and in one cell of its face, in Y, O₂ at 0.5 Å, O at 0.9 Å, Sc₂ at 1.5 Å (the cut goes through a plane of YO₃, and leaves it partly filled, with O₂)", "Bi₄Se₃ ends, before relaxing and in one cell of its face, in Bi, Bi at 1.7 Å"], "other_endings": ["in the same DFT with YScO₃ ending in O₂, YO at 0.7 Å, Sc₂ at 1.4 Å, YO at 2.1 Å (the cut goes through a plane of YO₃, and leaves it partly filled, with O₂) and Bi₄Se₃ ending in Se, Bi at 1.5 Å, which ranks 0.05 J/m² behind: electron barrier 2.87 eV, hole barrier 3.44 eV, dipole +0.59 eV and work of separation 0.46 J/m², with a bare ionisation energy of 7.57 eV for YScO₃, a bare work function of 4.72 eV for Bi₄Se₃ and Bi–O nearest across (its joined cell's furthest atom, of Bi, moved 1.20 Å; less sure, for a rearranged joined cell)", "in the same DFT with Bi₄Se₃ ending in Se, Bi at 1.5 Å, which ranks 0.07 J/m² behind: electron barrier 4.87 eV, hole barrier 1.44 eV, dipole +0.30 eV and work of separation 0.34 J/m², with a bare work function of 4.72 eV for Bi₄Se₃ and Se–Y nearest across (its joined cell's furthest atom, of Y, moved 0.67 Å)"], "bonding": "shortest distance across 2.64 Å (Bi–O, the film's atom first); contacts within 1.17 times their covalent radii and 0.7 Å of both atoms' shortest: Bi–Y 3.8 per nm² at 3.16–3.87 Å, Bi–Sc 2.8 per nm² at 3.51–3.70 Å", "structure": {"cell_A": [[-10.834, 0.0, 0.0], [-5.417, -9.741, 0.0], [0.0, 0.0, 46.08]], "symbols": "Y O O O Sc Sc O Y O O O O Y O Sc Sc O Y O O O O Y O Sc Sc O Y O O O O Y O Sc Sc O Y O O O O Y O Sc Sc O Y O O O O Y O Sc Sc O Y O O O O Y O Sc Sc O Y O O O O Y O Sc Sc O O O Y Y O O O Sc Sc O Y O O O O Y O Sc Sc O Y O O O O Y O Sc Sc O Y O O O O Y O Sc Sc O Y O O O O Y O Sc Sc O Y O O O O Y O Sc Sc O Y O O O O Y O Sc Sc O Y O O O O Y O Sc Sc O O O Y Se Bi Se Bi Se Bi Bi Se Bi Se Bi Se Bi Bi Se Bi Se Bi Se Bi Bi Se Bi Se Bi Se Bi Bi Se Bi Se Bi Se Bi Bi Se Bi Se Bi Se Bi Bi Se Bi Se Bi Se Bi Bi", "substrate_atoms": 160, "positions_from_the_learned_potential_A": [[-10.9, -9.23, 6.95], [-9.96, -1.46, 7.04], [-7.56, -9.45, 7.12], [-6.14, -7.11, 7.46], [-7.95, -7.65, 8.12], [-10.74, -2.87, 8.15], [-9.74, -8.82, 8.71], [-8.34, -0.96, 8.83], [-8.78, -5.99, 8.91], [-6.26, -4.33, 9.24], [-9.17, -3.02, 9.29], [-6.17, -1.46, 9.35], [-5.42, -6.39, 9.44], [-7.1, -8.38, 9.78], [-10.83, -9.44, 10.43], [-8.07, -4.56, 10.21], [-9.19, -0.77, 10.93], [-10.72, -2.82, 11.21], [-10.14, -7.66, 11.25], [-7.08, -6.0, 11.43], [-9.73, -4.8, 11.54], [-7.42, -3.14, 11.74], [-8.02, -8.0, 11.8], [-6.47, -0.26, 12.07], [-8.13, -1.36, 12.63], [-10.83, -6.23, 12.63], [-9.81, -2.44, 13.21], [-8.23, -4.42, 13.49], [-8.83, -9.31, 13.52], [-6.44, -7.69, 13.74], [-9.15, -6.45, 13.83], [-6.12, -4.82, 14.05], [-5.52, -9.72, 14.08], [-7.1, -1.96, 14.36], [-10.83, -3.04, 14.94], [-8.13, -7.91, 14.94], [-9.15, -4.11, 15.52], [-10.73, -6.1, 15.81], [-10.13, -1.25, 15.84], [-7.1, -9.37, 16.05], [-9.81, -8.12, 16.15], [-7.42, -6.5, 16.36], [-8.02, -1.65, 16.4], [-6.44, -3.63, 16.68], [-8.13, -4.71, 17.26], [-10.83, -9.58, 17.26], [-9.81, -5.79, 17.84], [-8.23, -7.77, 18.12], [-8.83, -2.92, 18.15], [-6.44, -1.3, 18.37], [-9.15, -0.06, 18.46], [-6.12, -8.18, 18.68], [-5.52, -3.33, 18.71], [-7.1, -5.31, 18.99], [-10.83, -6.39, 19.57], [-8.13, -1.52, 19.57], [-9.18, -7.48, 20.13], [-10.73, -9.49, 20.4], [-10.12, -4.61, 20.46], [-7.03, -2.95, 20.66], [-9.78, -1.74, 20.77], [-7.44, -0.09, 20.93], [-8.01, -4.92, 21.0], [-6.49, -6.97, 21.27], [-8.13, -8.05, 21.79], [-10.77, -3.19, 22.0], [-9.79, -9.14, 22.41], [-8.14, -1.35, 22.75], [-8.86, -6.28, 22.87], [-6.46, -4.73, 22.93], [-8.97, -3.43, 22.97], [-6.1, -1.77, 23.28], [-5.61, -6.78, 23.35], [-7.02, -8.67, 23.5], [-5.27, -0.11, 24.06], [-8.03, -4.87, 24.08], [-8.87, -0.64, 24.74], [-10.28, -8.07, 25.04], [-7.24, -6.29, 25.2], [-8.21, -8.32, 25.28], [-5.48, -9.23, 6.95], [-4.55, -1.46, 7.04], [-12.98, -9.45, 7.12], [-11.56, -7.11, 7.46], [-13.37, -7.65, 8.12], [-5.33, -2.87, 8.15], [-15.15, -8.82, 8.71], [-2.92, -0.96, 8.83], [-3.36, -5.99, 8.91], [-11.68, -4.33, 9.24], [-3.75, -3.02, 9.29], [-11.59, -1.46, 9.35], [-10.84, -6.39, 9.44], [-12.51, -8.38, 9.78], [-5.42, -9.44, 10.43], [-2.65, -4.56, 10.21], [-3.77, -0.77, 10.93], [-5.3, -2.82, 11.21], [-4.73, -7.66, 11.25], [-12.5, -6.0, 11.43], [-4.32, -4.8, 11.54], [-2.0, -3.14, 11.74], [-13.44, -8.0, 11.8], [-1.05, -0.26, 12.07], [-2.71, -1.36, 12.63], [-5.42, -6.23, 12.63], [-4.39, -2.44, 13.21], [-2.81, -4.42, 13.49], [-14.24, -9.31, 13.52], [-11.86, -7.69, 13.74], [-3.73, -6.45, 13.83], [-11.54, -4.82, 14.05], [-10.94, -9.72, 14.08], [-1.68, -1.96, 14.36], [-5.42, -3.04, 14.94], [-13.54, -7.91, 14.94], [-3.73, -4.11, 15.52], [-5.31, -6.1, 15.81], [-4.71, -1.25, 15.84], [-12.52, -9.37, 16.05], [-15.23, -8.12, 16.15], [-12.84, -6.5, 16.36], [-2.61, -1.65, 16.4], [-11.86, -3.63, 16.68], [-2.71, -4.71, 17.26], [-5.42, -9.58, 17.26], [-4.39, -5.79, 17.84], [-13.64, -7.77, 18.12], [-3.41, -2.92, 18.15], [-1.03, -1.3, 18.37], [-3.73, -0.06, 18.46], [-11.54, -8.18, 18.68], [-10.94, -3.33, 18.71], [-12.52, -5.31, 18.99], [-5.42, -6.39, 19.57], [-2.71, -1.52, 19.57], [-14.6, -7.48, 20.12], [-5.31, -9.49, 20.41], [-4.72, -4.61, 20.46], [-12.44, -2.94, 20.66], [-4.38, -1.75, 20.76], [-2.01, -0.08, 20.94], [-13.43, -4.92, 21.0], [-11.9, -6.96, 21.26], [-13.54, -8.05, 21.78], [-5.36, -3.19, 22.0], [-15.22, -9.11, 22.42], [-2.69, -1.36, 22.75], [-14.29, -6.26, 22.83], [-11.88, -4.71, 22.9], [-3.54, -3.42, 22.95], [-11.47, -1.74, 23.29], [-11.04, -6.79, 23.36], [-12.43, -8.7, 23.44], [-10.68, -0.07, 24.11], [-13.44, -4.87, 24.06], [-3.45, -0.68, 24.72], [-4.79, -7.96, 25.02], [-12.59, -6.3, 25.08], [-13.57, -8.27, 25.23], [-6.54, -9.24, 39.13], [-7.3, -6.93, 37.6], [-8.04, -4.63, 35.66], [-9.55, -6.5, 33.79], [-7.23, -6.98, 32.25], [-7.79, -4.64, 29.2], [-6.2, -9.42, 27.63], [-12.74, -3.67, 39.13], [-2.66, -1.37, 37.6], [-8.81, -8.81, 35.66], [-4.91, -0.93, 33.79], [-2.56, -1.41, 32.23], [-8.83, -8.85, 29.02], [-12.55, -3.89, 27.53], [-5.0, -0.89, 39.13], [-11.17, -8.32, 37.6], [-11.9, -6.02, 35.66], [-13.42, -7.89, 33.79], [-11.07, -8.38, 32.23], [-11.73, -5.88, 29.66], [-5.01, -1.07, 27.4], [-5.77, -5.07, 39.13], [-6.53, -2.76, 37.6], [-7.26, -0.46, 35.66], [-8.78, -2.33, 33.79], [-6.41, -2.84, 32.27], [-7.11, -0.84, 29.59], [-5.56, -5.28, 27.29], [-8.87, -2.28, 39.13], [-15.04, -9.71, 37.6], [-4.94, -7.41, 35.66], [-6.45, -9.28, 33.79], [-9.53, -0.01, 32.24], [-5.07, -7.36, 29.44], [-8.64, -2.32, 27.44], [-9.64, -6.46, 39.13], [-10.4, -4.15, 37.6], [-11.13, -1.85, 35.66], [-12.64, -3.72, 33.79], [-10.27, -4.18, 32.26], [-11.0, -2.04, 29.31], [-9.66, -6.29, 27.57], [-13.51, -7.85, 39.13], [-3.43, -5.54, 37.6], [-4.17, -3.24, 35.66], [-5.68, -5.11, 33.79], [-3.35, -5.58, 32.23], [-4.13, -3.31, 29.18], [-13.25, -8.02, 28.33]], "relaxed_positions_A": [[-10.9, -9.23, 6.95], [-9.96, -1.46, 7.04], [-7.56, -9.45, 7.12], [-6.14, -7.11, 7.46], [-7.95, -7.65, 8.12], [-10.74, -2.87, 8.15], [-9.74, -8.82, 8.71], [-8.34, -0.96, 8.83], [-8.78, -5.99, 8.91], [-6.26, -4.33, 9.24], [-9.17, -3.02, 9.29], [-6.17, -1.46, 9.35], [-5.42, -6.39, 9.44], [-7.1, -8.38, 9.78], [-10.83, -9.44, 10.43], [-8.07, -4.56, 10.21], [-9.19, -0.77, 10.93], [-10.72, -2.82, 11.21], [-10.14, -7.66, 11.25], [-7.08, -6.0, 11.43], [-9.73, -4.8, 11.54], [-7.42, -3.14, 11.74], [-8.02, -8.0, 11.8], [-6.47, -0.26, 12.07], [-8.13, -1.36, 12.63], [-10.83, -6.23, 12.63], [-9.81, -2.44, 13.21], [-8.23, -4.42, 13.49], [-8.83, -9.31, 13.52], [-6.44, -7.69, 13.74], [-9.15, -6.45, 13.83], [-6.12, -4.82, 14.05], [-5.52, -9.72, 14.08], [-7.1, -1.96, 14.36], [-10.83, -3.04, 14.94], [-8.13, -7.91, 14.94], [-9.15, -4.11, 15.52], [-10.73, -6.1, 15.81], [-10.13, -1.25, 15.84], [-7.1, -9.37, 16.05], [-9.81, -8.12, 16.15], [-7.42, -6.5, 16.36], [-8.02, -1.65, 16.4], [-6.44, -3.63, 16.68], [-8.13, -4.71, 17.26], [-10.83, -9.58, 17.26], [-9.81, -5.79, 17.84], [-8.23, -7.77, 18.12], [-8.83, -2.92, 18.15], [-6.44, -1.3, 18.37], [-9.15, -0.06, 18.46], [-6.12, -8.18, 18.68], [-5.52, -3.33, 18.71], [-7.1, -5.31, 18.99], [-10.83, -6.39, 19.57], [-8.13, -1.52, 19.57], [-9.18, -7.48, 20.14], [-10.73, -9.49, 20.39], [-10.12, -4.61, 20.48], [-7.03, -2.96, 20.67], [-9.78, -1.74, 20.79], [-7.44, -0.09, 20.94], [-8.01, -4.94, 21.0], [-6.49, -6.98, 21.26], [-8.13, -8.06, 21.79], [-10.77, -3.19, 22.0], [-9.79, -9.13, 22.42], [-8.15, -1.35, 22.76], [-8.85, -6.31, 22.91], [-6.46, -4.76, 22.94], [-8.96, -3.44, 22.97], [-6.1, -1.79, 23.3], [-5.58, -6.8, 23.3], [-7.01, -8.66, 23.5], [-5.27, -0.12, 24.06], [-8.04, -4.88, 24.07], [-8.89, -0.63, 24.76], [-10.3, -8.08, 25.06], [-7.27, -6.25, 25.3], [-8.22, -8.3, 25.26], [-5.48, -9.23, 6.95], [-4.55, -1.46, 7.04], [-12.98, -9.45, 7.12], [-11.56, -7.11, 7.46], [-13.37, -7.65, 8.12], [-5.33, -2.87, 8.15], [-15.15, -8.82, 8.71], [-2.92, -0.96, 8.83], [-3.36, -5.99, 8.91], [-11.68, -4.33, 9.24], [-3.75, -3.02, 9.29], [-11.59, -1.46, 9.35], [-10.84, -6.39, 9.44], [-12.51, -8.38, 9.78], [-5.42, -9.44, 10.43], [-2.65, -4.56, 10.21], [-3.77, -0.77, 10.93], [-5.3, -2.82, 11.21], [-4.73, -7.66, 11.25], [-12.5, -6.0, 11.43], [-4.32, -4.8, 11.54], [-2.0, -3.14, 11.74], [-13.44, -8.0, 11.8], [-1.05, -0.26, 12.07], [-2.71, -1.36, 12.63], [-5.42, -6.23, 12.63], [-4.39, -2.44, 13.21], [-2.81, -4.42, 13.49], [-14.24, -9.31, 13.52], [-11.86, -7.69, 13.74], [-3.73, -6.45, 13.83], [-11.54, -4.82, 14.05], [-10.94, -9.72, 14.08], [-1.68, -1.96, 14.36], [-5.42, -3.04, 14.94], [-13.54, -7.91, 14.94], [-3.73, -4.11, 15.52], [-5.31, -6.1, 15.81], [-4.71, -1.25, 15.84], [-12.52, -9.37, 16.05], [-15.23, -8.12, 16.15], [-12.84, -6.5, 16.36], [-2.61, -1.65, 16.4], [-11.86, -3.63, 16.68], [-2.71, -4.71, 17.26], [-5.42, -9.58, 17.26], [-4.39, -5.79, 17.84], [-13.64, -7.77, 18.12], [-3.41, -2.92, 18.15], [-1.03, -1.3, 18.37], [-3.73, -0.06, 18.46], [-11.54, -8.18, 18.68], [-10.94, -3.33, 18.71], [-12.52, -5.31, 18.99], [-5.42, -6.39, 19.57], [-2.71, -1.52, 19.57], [-14.6, -7.49, 20.13], [-5.31, -9.49, 20.4], [-4.72, -4.62, 20.48], [-12.44, -2.94, 20.68], [-4.37, -1.75, 20.77], [-2.01, -0.09, 20.95], [-13.43, -4.92, 21.0], [-11.89, -6.98, 21.27], [-13.54, -8.06, 21.77], [-5.36, -3.2, 22.0], [-15.23, -9.08, 22.43], [-2.7, -1.37, 22.75], [-14.26, -6.29, 22.85], [-11.87, -4.73, 22.9], [-3.54, -3.43, 22.95], [-11.47, -1.74, 23.3], [-11.04, -6.8, 23.35], [-12.43, -8.72, 23.45], [-10.69, -0.07, 24.11], [-13.42, -4.86, 24.06], [-3.45, -0.68, 24.73], [-4.82, -7.95, 25.04], [-12.58, -6.29, 25.1], [-13.59, -8.24, 25.21], [-6.57, -9.23, 39.09], [-7.33, -6.92, 37.57], [-8.06, -4.62, 35.62], [-9.58, -6.49, 33.75], [-7.26, -6.97, 32.2], [-7.81, -4.68, 29.16], [-6.2, -9.44, 27.61], [-12.76, -3.67, 39.09], [-2.69, -1.36, 37.57], [-8.84, -8.8, 35.62], [-4.93, -0.93, 33.75], [-2.6, -1.4, 32.18], [-8.82, -8.87, 29.03], [-12.6, -3.89, 27.54], [-5.03, -0.88, 39.09], [-11.2, -8.31, 37.57], [-11.93, -6.01, 35.62], [-13.45, -7.88, 33.75], [-11.1, -8.36, 32.18], [-11.77, -5.86, 29.68], [-5.02, -1.08, 27.43], [-5.8, -5.06, 39.09], [-6.56, -2.75, 37.57], [-7.29, -0.45, 35.62], [-8.8, -2.32, 33.75], [-6.45, -2.82, 32.21], [-7.12, -0.82, 29.61], [-5.64, -5.36, 27.19], [-8.9, -2.27, 39.09], [-15.07, -9.71, 37.57], [-4.97, -7.4, 35.62], [-6.48, -9.27, 33.75], [-9.56, 0.0, 32.17], [-5.11, -7.34, 29.44], [-8.68, -2.3, 27.48], [-9.67, -6.45, 39.09], [-10.42, -4.14, 37.57], [-11.16, -1.84, 35.62], [-12.67, -3.71, 33.75], [-10.3, -4.16, 32.2], [-11.05, -2.06, 29.34], [-9.73, -6.35, 27.56], [-13.54, -7.84, 39.09], [-3.46, -5.53, 37.57], [-4.19, -3.23, 35.62], [-5.71, -5.1, 33.75], [-3.38, -5.57, 32.18], [-4.2, -3.39, 29.18], [-13.29, -8.0, 28.34]], "largest_force_eV_per_A": 0.037}, "notes_on_the_results": {"warnings": ["YScO₃'s bare levels, and so the dipole, are those of its partly filled plane, and may be far from a real surface's. So may the line-up, where the crystals hardly bond.", "Bi₄Se₃ has few states at its Fermi level, which its faces, strain or doping can therefore move, and it's calculated without spin–orbit coupling."]}, "run_times": ["structure search with the learned potential PET-MAD and D3 (209 atoms): 800 s on 16 vCPUs (AMD EPYC).", "r²SCAN+rVV10 potentials and edges of a bulk crystal in our DFT code (20 atoms): 13 s on 16 vCPUs (AMD EPYC).", "HSE06 band edges of a bulk crystal in our DFT code (20 atoms): 14 s on 60 vCPUs (AMD EPYC).", "r²SCAN+rVV10 relaxation of a slab in our DFT code, 7 runs (49 to 209 atoms): 28 to 1,505 s each on 16 vCPUs (AMD EPYC).", "r²SCAN+rVV10 single point of a slab in our DFT code, 5 runs (160 to 209 atoms): 117 to 797 s each on 60 vCPUs (AMD EPYC, Intel Xeon).", "r²SCAN+rVV10 single point of a slab in our DFT code, 2 runs (49 atoms): 32 to 210 s each on 16 vCPUs (AMD EPYC)."]}